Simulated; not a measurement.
{"material": "P6₄22 TaSi₂(0001) on Fm-3m TmN(100)", "family": "metals on semiconductors and insulators", "design": {"substrate": "TmN", "film": "TaSi2", "fit": 1}, "method": "One abrupt interface between two stoichiometric slabs in vacuum, at 0 K, with the film strained to the substrate. Indices are on the axes of each space group's standard setting. Each crystal was relaxed beforehand in r²SCAN+rVV10 in VASP. The learned potential PET-MAD ranked its faces and endings, and with D3 chose the arrangement, and but for magnetic metals and some other magnets set the film's thinning and inner displacements and each slab's far face, which DFT holds as they are. r²SCAN+rVV10 in our DFT code (PAW, 480 eV, dipole correction) relaxed up to 6 Å on each side of the interface, and the same atoms of each slab alone, for up to three pairs of endings. The values are those of the pair with the highest work of separation less the cost of its two cuts, which is the potential's less what the bare slabs gain in DFT. Band edges are those of the unstrained bulk crystals in HSE06, plus any spin–orbit shift from r²SCAN in VASP, lined up by the atoms' potentials in each slab's middle, and followed to the interface along any field there.", "check_against_measurements": {"summary": "The barriers were compared with published measurements on 249 pairs, whatever face was measured and with a pair's two barriers related by its measured gap, and were 0.45 eV off for electrons and 0.53 for holes (root mean square), with the largest misses on wide gaps. Their differences between two substrates under one metal beat predicting none, though for electrons only narrowly without the gaps of over 5 eV, but those between two metals on one substrate didn't: they were 0.44 eV off against 0.38, though 70% of those measured at 0.2 eV or more had the right sign. The works were compared with those of 62 pairs, mostly from liquid drops on ceramics or glass and then raised by 28% (the median by which the solid metals' calculated surface energies exceed their liquids' measured surface tensions), and were 0.76 J/m² too high on average, most of all on nitrides, SiC and diamond, and their differences were worse than predicting none (1.04 against 0.54 J/m²). The dipole is unchecked. Where two metals' barriers were calculated to differ by 0.65 eV or more, the measured difference was typically a third of that, so a ranking of metals is the calculation's, and may not hold in real contacts. The 25 electron barriers that were calculated at 0.6 eV or less, with 1.5 eV or more for holes, were 0.5 eV too low on average. About a fifth of the library was added after this comparison: most of its magnets, ordered alloys and semimetals, every crystal of over 24 atoms, and those with Pr, Nd or a noble gas. Eleven electron barriers with those metals, seven of them Cr's, were then 0.77 eV off, or 0.43 without Cr on BN, which was 2.2 eV too low. Three more were stopped unfinished.", "properties": {"electron barrier": {"bar": "missed, with an error in a change of substrate of 0.63 eV, against a bar of 0.40 and 1.31 for predicting no change", "least_change_taken_as_resolved": "0.65 eV"}, "hole barrier": {"bar": "missed, with an error in a change of substrate of 0.80 eV, against a bar of 0.40 and 1.71 for predicting no change", "least_change_taken_as_resolved": "0.8 eV"}}, "failed": {"a barrier's change between two metals on one substrate": "an error of 0.44 eV, against a bar of 0.40 and 0.38 for predicting no change", "work of separation": "an error in a change of 1.04 J/m², against a bar of 0.45 and 0.54 for predicting no change"}}, "known_limit": "Against measurements of liquid metals on crystals with a gap, this method's works of separation did worse than predicting no change. They are those of ideal, clean faces, and can be many times the measured ones, above all on diamond, SiC and nitrides. Where our DFT code holds a lanthanide's 4f shell in the core, it uses pslibrary's PAW files with an added f projector. That projector was set by agreement with VASP, so a repeat in VASP isn't wholly independent.", "warnings": ["The 4f electrons of Tm are held in the core, as for a trivalent atom, by pslibrary's PAW files with an added f projector that was set by agreement with VASP.", "Nothing tests how far the two crystals would react in time, or whether this interface could be grown. Other faces, endings or oxygen contents can give very different values."], "caution": "Some of these results are doubtful; see the notes after them.", "substrate": {"formula": "TmN", "space_group": "Fm-3m", "lattice_lengths_A": [4.776, 4.776, 4.776], "face": "(100)", "cells_in_the_ending": 1, "outer_planes_before_relaxing": "TmN, TmN at 2.4 Å", "on_the_relaxed_bare_face": "each element's outermost atom lies at a depth of 0.0 Å for Tm and 0.0 Å for N", "hse06_gap_eV": 0.94, "r2scan_rvv10_gap_without_spin_orbit_coupling_eV": 0.48, "spin_orbit_coupling_included": true, "bare_ionisation_energy_eV": 4.0, "bare_electron_affinity_eV": 3.06}, "film": {"formula": "TaSi2", "space_group": "P6_422", "lattice_lengths_A": [4.767, 4.767, 6.553], "face": "(0001)", "cells_in_the_ending": 1, "outer_planes_before_relaxing": "TaSi₂, TaSi₂ at 2.2 Å", "on_the_relaxed_bare_face": "each element's outermost atom lies at a depth of 0.0 Å for Si and 0.2 Å for Ta", "note": "The lattice lengths are the unstrained crystal's, and the bare levels the strained film's.", "bare_work_function_eV": 4.23}, "fit": "3 cells of TaSi₂(0001) on 5 of TmN(100), with [11-20] along [001], in 57.0 Å² and 154 atoms; the film is strained by +0.2% and −3.6% in the plane and +0.8% along its normal", "values": {"electron_barrier_eV": -0.24, "hole_barrier_eV": 1.17, "work_of_separation_J_per_m2": 1.9, "shortest_distance_across_A": 1.86, "interface_dipole_eV": 1.4}, "standard_errors": {"electron_barrier_eV": 0.24, "hole_barrier_eV": 0.24, "interface_dipole_eV": 0.24}, "definitions": {"electron_barrier_eV": "The substrate's conduction edge less the Fermi level.", "hole_barrier_eV": "The Fermi level less the substrate's valence edge.", "work_of_separation_J_per_m2": "The energy to part the interface into two relaxed slabs, with the film still strained.", "shortest_distance_across_A": "The shortest distance between an atom of the substrate and one of the film.", "interface_dipole_eV": "How far joining raises the film's levels against the substrate's, from where a common vacuum level puts them.", "standard_errors": "Rough allowances for tied endings, a field in a slab, charge in r²SCAN's bands or a semimetal's gap on the k-mesh. They aren't statistical, and leave out the method's own error."}, "search": ["the learned potential PET-MAD, with D3's dispersion, relaxed 32 placings, and has a work of separation of 1.98 J/m² for this one", "TmN ends, before relaxing and in one cell of its face, in TmN, TmN at 2.4 Å", "TaSi₂ ends, before relaxing and in one cell of its face, in TaSi₂, TaSi₂ at 2.2 Å", "TaSi₂ is chiral, and the search may have laid it in either hand", "the potential has no spin, and was given Y in place of Tm"], "other_endings": [], "bonding": "shortest distance across 1.86 Å (Si–N, the film's atom first); contacts within 1.17 times their covalent radii and 0.7 Å of both atoms' shortest: Si–N 3.5 per nm² at 1.86–1.87 Å, Ta–N 3.5 per nm² at 2.23–2.25 Å, Si–Tm 7.0 per nm² at 2.78–2.96 Å, Ta–Tm 1.8 per nm² at 3.03 Å", "structure": {"cell_A": [[3.377, 3.377, 0.0], [-10.132, 6.755, 0.0], [0.0, 0.0, 50.4]], "symbols": "Tm N Tm N Tm N Tm N Tm N Tm N Tm N Tm N Tm N Tm N Tm N Tm N Tm N Tm N Tm N Tm N Tm N Tm N Tm N Tm N Tm N Tm N Tm N Tm N Tm N Tm N Tm N Tm N Tm N Tm N Tm N Tm N Tm N Tm N Tm N Tm N Tm N Tm N Tm N Tm N Tm N Tm N Tm N Tm N Tm N Tm N Tm N Tm N Tm N Tm N Ta Si Si Ta Si Si Ta Si Si Ta Si Si Ta Si Si Ta Si Si Ta Si Si Ta Si Si Ta Si Si Ta Si Si Ta Si Si Ta Si Si Ta Si Si Ta Si Si Ta Si Si Ta Si Si Ta Si Si Ta Si Si", "substrate_atoms": 100, "positions_from_the_learned_potential_A": [[-5.07, 8.44, 7.47], [-6.76, 6.75, 7.52], [-6.75, 6.75, 9.89], [-5.07, 8.44, 9.87], [-5.07, 8.44, 12.38], [-6.76, 6.76, 12.38], [-6.76, 6.76, 14.77], [-5.07, 8.44, 14.77], [-5.07, 8.44, 17.16], [-6.76, 6.76, 17.16], [-6.76, 6.76, 19.55], [-5.07, 8.44, 19.55], [-5.07, 8.44, 21.94], [-6.76, 6.76, 21.94], [-6.76, 6.76, 24.32], [-5.07, 8.44, 24.32], [-5.08, 8.43, 26.72], [-6.77, 6.75, 26.77], [-6.8, 6.72, 29.14], [-5.08, 8.42, 28.94], [-1.69, 5.06, 7.47], [-3.38, 3.38, 7.52], [-3.38, 3.38, 9.89], [-1.69, 5.07, 9.87], [-1.69, 5.07, 12.38], [-3.38, 3.38, 12.38], [-3.38, 3.38, 14.77], [-1.69, 5.07, 14.77], [-1.69, 5.07, 17.16], [-3.38, 3.38, 17.16], [-3.38, 3.38, 19.55], [-1.69, 5.07, 19.55], [-1.69, 5.07, 21.94], [-3.38, 3.38, 21.94], [-3.38, 3.38, 24.32], [-1.69, 5.07, 24.32], [-1.68, 5.07, 26.85], [-3.35, 3.37, 26.93], [-3.33, 3.38, 29.39], [-1.75, 5.18, 29.54], [-5.07, 5.06, 7.47], [-3.38, 6.75, 7.52], [-3.38, 6.75, 9.89], [-5.07, 5.07, 9.87], [-5.07, 5.07, 12.38], [-3.38, 6.76, 12.38], [-3.38, 6.76, 14.77], [-5.07, 5.07, 14.77], [-5.07, 5.07, 17.16], [-3.38, 6.76, 17.16], [-3.38, 6.76, 19.55], [-5.07, 5.07, 19.55], [-5.07, 5.07, 21.94], [-3.38, 6.76, 21.94], [-3.38, 6.76, 24.32], [-5.07, 5.07, 24.32], [-5.06, 5.05, 26.78], [-3.36, 6.72, 26.8], [-3.46, 6.8, 29.19], [-5.09, 5.05, 29.24], [-8.44, 8.44, 7.47], [3.37, 3.38, 7.52], [-10.13, 6.75, 9.89], [1.69, 1.69, 9.87], [1.69, 1.69, 12.38], [0.0, 0.0, 12.38], [0.0, 0.0, 14.77], [1.69, 1.69, 14.77], [1.69, 1.69, 17.16], [0.0, 0.0, 17.16], [0.0, 0.0, 19.55], [1.69, 1.69, 19.55], [1.69, 1.69, 21.94], [0.0, 0.0, 21.94], [0.0, 0.0, 24.32], [1.69, 1.69, 24.32], [1.67, 1.7, 26.79], [-0.03, 0.03, 26.8], [-6.7, 10.05, 29.19], [1.69, 1.69, 29.22], [-1.69, 1.69, 7.47], [-0.0, 3.38, 7.52], [0.0, 3.38, 9.89], [-1.69, 1.69, 9.87], [-1.69, 1.69, 12.38], [-0.0, 3.38, 12.38], [-0.0, 3.38, 14.77], [-1.69, 1.69, 14.77], [-1.69, 1.69, 17.16], [-0.0, 3.38, 17.16], [-0.0, 3.38, 19.55], [-1.69, 1.69, 19.55], [-1.69, 1.69, 21.94], [-0.0, 3.38, 21.94], [-0.0, 3.38, 24.32], [-1.69, 1.69, 24.32], [-1.68, 1.69, 26.83], [-0.01, 3.4, 26.93], [0.01, 3.42, 29.39], [-1.57, 1.63, 29.57], [-4.91, 8.58, 42.82], [-5.73, 5.96, 42.93], [-7.48, 7.83, 42.93], [-8.86, 7.45, 40.71], [-6.94, 5.54, 40.71], [-6.27, 8.25, 40.71], [-6.6, 6.89, 38.54], [-3.92, 7.67, 38.53], [-5.9, 9.49, 38.53], [-4.9, 8.59, 36.32], [-5.68, 5.9, 36.35], [-7.5, 7.88, 36.35], [-8.83, 7.48, 34.2], [-6.89, 5.53, 34.18], [-6.28, 8.3, 34.2], [-6.52, 6.95, 32.15], [-3.94, 7.68, 32.03], [-9.17, 6.18, 32.0], [-3.79, 4.08, 42.82], [-1.22, 4.83, 42.93], [-2.98, 6.7, 42.93], [-4.35, 6.33, 40.71], [-2.43, 4.41, 40.71], [-5.14, 3.74, 40.71], [-2.1, 5.76, 38.54], [-2.8, 3.17, 38.53], [-4.78, 4.98, 38.53], [-3.79, 4.07, 36.31], [-1.21, 4.75, 36.38], [-2.99, 6.76, 36.32], [-4.35, 6.33, 34.18], [-2.44, 4.46, 34.15], [-5.13, 3.73, 34.04], [-2.05, 5.63, 31.78], [-3.03, 3.24, 32.17], [-5.04, 5.05, 31.1], [0.72, 2.95, 42.82], [-0.1, 0.33, 42.93], [-1.85, 2.2, 42.93], [0.15, 5.2, 40.71], [2.07, 3.28, 40.71], [-0.64, 2.62, 40.71], [-0.97, 1.26, 38.54], [1.71, 2.04, 38.53], [-0.27, 3.86, 38.53], [0.71, 2.95, 36.31], [-0.08, 0.26, 36.33], [-1.88, 2.26, 36.37], [0.13, 5.18, 34.23], [2.07, 3.29, 34.03], [-0.67, 2.51, 34.15], [-1.13, 1.31, 31.76], [1.68, 1.69, 31.12], [-0.16, 3.72, 32.17]], "relaxed_positions_A": [[-5.07, 8.44, 7.47], [-6.76, 6.75, 7.52], [-6.75, 6.75, 9.89], [-5.07, 8.44, 9.87], [-5.07, 8.44, 12.38], [-6.76, 6.76, 12.38], [-6.76, 6.76, 14.77], [-5.07, 8.44, 14.77], [-5.07, 8.44, 17.16], [-6.76, 6.76, 17.16], [-6.76, 6.76, 19.55], [-5.07, 8.44, 19.55], [-5.07, 8.44, 21.94], [-6.76, 6.76, 21.94], [-6.76, 6.76, 24.32], [-5.07, 8.44, 24.32], [-5.06, 8.44, 26.62], [-6.75, 6.76, 26.66], [-6.76, 6.75, 28.97], [-5.06, 8.45, 28.81], [-1.69, 5.06, 7.47], [-3.38, 3.38, 7.52], [-3.38, 3.38, 9.89], [-1.69, 5.07, 9.87], [-1.69, 5.07, 12.38], [-3.38, 3.38, 12.38], [-3.38, 3.38, 14.77], [-1.69, 5.07, 14.77], [-1.69, 5.07, 17.16], [-3.38, 3.38, 17.16], [-3.38, 3.38, 19.55], [-1.69, 5.07, 19.55], [-1.69, 5.07, 21.94], [-3.38, 3.38, 21.94], [-3.38, 3.38, 24.32], [-1.69, 5.07, 24.32], [-1.68, 5.06, 26.76], [-3.36, 3.37, 26.79], [-3.38, 3.4, 29.2], [-1.75, 5.15, 29.28], [-5.07, 5.06, 7.47], [-3.38, 6.75, 7.52], [-3.38, 6.75, 9.89], [-5.07, 5.07, 9.87], [-5.07, 5.07, 12.38], [-3.38, 6.76, 12.38], [-3.38, 6.76, 14.77], [-5.07, 5.07, 14.77], [-5.07, 5.07, 17.16], [-3.38, 6.76, 17.16], [-3.38, 6.76, 19.55], [-5.07, 5.07, 19.55], [-5.07, 5.07, 21.94], [-3.38, 6.76, 21.94], [-3.38, 6.76, 24.32], [-5.07, 5.07, 24.32], [-5.04, 5.05, 26.68], [-3.35, 6.73, 26.69], [-3.44, 6.84, 28.99], [-5.09, 5.08, 29.03], [-8.44, 8.44, 7.47], [3.37, 3.38, 7.52], [-10.13, 6.75, 9.89], [1.69, 1.69, 9.87], [1.69, 1.69, 12.38], [0.0, 0.0, 12.38], [0.0, 0.0, 14.77], [1.69, 1.69, 14.77], [1.69, 1.69, 17.16], [0.0, 0.0, 17.16], [0.0, 0.0, 19.55], [1.69, 1.69, 19.55], [1.69, 1.69, 21.94], [0.0, 0.0, 21.94], [0.0, 0.0, 24.32], [1.69, 1.69, 24.32], [1.67, 1.7, 26.68], [-0.02, 0.03, 26.69], [-6.69, 10.03, 28.98], [1.71, 1.69, 29.03], [-1.69, 1.69, 7.47], [-0.0, 3.38, 7.52], [0.0, 3.38, 9.89], [-1.69, 1.69, 9.87], [-1.69, 1.69, 12.38], [0.0, 3.38, 12.38], [0.0, 3.38, 14.77], [-1.69, 1.69, 14.77], [-1.69, 1.69, 17.16], [0.0, 3.38, 17.16], [0.0, 3.38, 19.55], [-1.69, 1.69, 19.55], [-1.69, 1.69, 21.94], [0.0, 3.38, 21.94], [0.0, 3.38, 24.32], [-1.69, 1.69, 24.32], [-1.69, 1.7, 26.75], [-0.01, 3.4, 26.79], [0.03, 3.39, 29.19], [-1.58, 1.63, 29.31], [-5.0, 8.5, 42.67], [-5.82, 5.87, 42.78], [-7.57, 7.74, 42.78], [-8.95, 7.37, 40.56], [-7.03, 5.45, 40.55], [-6.36, 8.16, 40.56], [-6.69, 6.81, 38.39], [-4.01, 7.59, 38.37], [-5.99, 9.4, 38.38], [-5.0, 8.49, 36.17], [-5.78, 5.81, 36.16], [-7.61, 7.8, 36.16], [-8.92, 7.38, 33.99], [-7.0, 5.39, 34.01], [-6.39, 8.21, 34.01], [-6.71, 6.81, 32.0], [-4.1, 7.54, 31.76], [-9.3, 6.03, 31.76], [-3.88, 3.99, 42.67], [-1.31, 4.75, 42.78], [-3.07, 6.62, 42.78], [-4.44, 6.24, 40.56], [-2.52, 4.32, 40.55], [-5.23, 3.66, 40.56], [-2.19, 5.68, 38.39], [-2.89, 3.08, 38.37], [-4.87, 4.9, 38.38], [-3.89, 3.97, 36.15], [-1.29, 4.67, 36.18], [-3.09, 6.66, 36.14], [-4.46, 6.23, 33.99], [-2.51, 4.4, 33.95], [-5.25, 3.61, 33.84], [-2.11, 5.51, 31.48], [-3.23, 3.25, 31.97], [-4.98, 5.17, 30.9], [0.63, 2.87, 42.67], [-0.19, 0.25, 42.78], [-1.95, 2.11, 42.78], [0.06, 5.12, 40.56], [1.98, 3.2, 40.55], [-0.73, 2.53, 40.56], [-1.06, 1.18, 38.39], [1.61, 1.96, 38.37], [-0.36, 3.77, 38.38], [0.64, 2.88, 36.15], [-0.16, 0.19, 36.13], [-1.97, 2.18, 36.18], [0.06, 5.11, 34.03], [1.99, 3.24, 33.83], [-0.75, 2.45, 33.96], [-1.17, 1.34, 31.48], [1.59, 1.52, 30.88], [-0.06, 3.59, 31.98]], "largest_force_eV_per_A": 0.038}, "notes_on_the_results": {"warnings": ["The Fermi level has reached r²SCAN's own conduction band, whose carriers hold it back, so the barriers are less sure. The edges are read just behind the relaxed atoms.", "A negative barrier's size isn't reliable, since the edges were corrected after the charge had settled, and the k-mesh misses the band's extremum. It means that there is little or no barrier, and that the other is about the gap."]}, "run_times": ["structure search with the learned potential PET-MAD and D3 (154 atoms): 250 s on 16 vCPUs (AMD EPYC).", "r²SCAN+rVV10 potentials and edges of a bulk crystal in our DFT code (2 atoms): 4 s on 16 vCPUs (AMD EPYC).", "HSE06 band edges of a bulk crystal in our DFT code (2 atoms): 7 s on 16 vCPUs (AMD EPYC).", "r²SCAN+rVV10 relaxation of a slab in our DFT code, 3 runs (54 to 154 atoms): 78 to 983 s each on 16 vCPUs (Intel Xeon).", "r²SCAN+rVV10 single point of a slab in our DFT code (154 atoms): 475 s on 60 vCPUs (Intel Xeon).", "r²SCAN+rVV10 single point of a slab in our DFT code, 2 runs (54 to 100 atoms): 108 to 286 s each on 16 vCPUs (Intel Xeon)."]}